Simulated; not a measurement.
{"property": "cleavage with guests", "host": "NiAl", "host_structure": "B2", "plane": "(1 1 0)", "guest": "H between sites", "coverage": "2.16 per nm², which is 1 in 4 of the plane's own cells", "series": ["The cleavage of B2 NiAl on (1 1 0), with guests between sites, 1 in 4 cells", "The cleavage of B2 NiAl on (1 1 0), with H between sites"], "definition": "The guests lie in an ordered sheet at the cut. The work of separation is the energy to part the crystal at a cut, per unit area, and so is the sum of the two new faces' energies. The rigid one moves the two sides apart with no atom relaxed, and the traction is its slope with the opening. The relaxed work's change for each guest is the guest's energy on the new face less that in the crystal, which is the segregation energy in Rice and Wang's theory of embrittlement. A negative one weakens the crystal. The number of guests is fixed, as in a fast fracture, and every cell is neutral. The relaxed work takes them from their lowest form in the crystal to their lowest on a face, and the rigid one parts the crystal as it has relaxed around them. The rigid values are those of one cut. The cut one layer further along, or one that leaves the guests on the other half, can be weaker. Other defects of the same atoms in the crystal, such as a guest on a host atom's site, with that atom pushed out, weren't searched, and may be lower. The z axis is the plane's normal, so a slab's upper face is (1 1 0).", "method": "r²SCAN in VASP 6.6.1 (a patched build), on 56 sites that are 14.2 Å thick, in a cell of 7.01 × 7.01 Å at 71°, with about 12.5 Å of vacuum once they're apart. The learned potential PET-MAD ranked the plane's cuts, of which r²SCAN's lowest was taken, and searched the clean faces for a reconstruction in this cell. It then relaxed the guest from a grid over the faces and from just under them, and from the crystal's empty spheres near the cut, in 194 relaxations. r²SCAN relaxed the lowest forms, and every value and structure here is DFT's. In the crystal the plane's lattice and the cell's lean were held, and its height relaxed on the coarser mesh, so the traction at no opening isn't quite zero. The guest was given no moment of its own in its relaxations. In the guest's relaxations, the host's own atoms were given moments only on a face whose clean form has some. Proposed forms in which a layer peels off were left out, since in a metastable crystal they begin another phase. So were clean faces on which the search's heat or hard shakes had put an atom on another element's site, or sunk one metal below another, which takes diffusion. The slab's middle, with 8 of its atoms, was held as in the crystal. The rest was relaxed on 15 k-points, and the energy is on 36 k-points, with Methfessel–Paxton smearing of 0.2 eV and, where its faces differ, a dipole correction. A relaxation had that only if the slab has a gap and its two vacuum levels differ by over 1 eV. The closed cell has the same points in the plane, and its cut was opened by lengthening its third vector, with fewer points along that as it opens, which can move the curve's tail by up to 3% of the work. All values are from plane waves to 600 eV and the PAW datasets Ni_sv_GW, Al and H_GW. Stresses were corrected for the basis's Pulay stress. Moments, parallel on each face, were tried on any d elements among the atoms that lose bonds. A magnetic state is given if it's over 4 meV lower, so where moments are just setting in, a traction can be too high by a few per cent of the peak. PBEsol, RPBE and r²SCAN+rVV10 repeated the key energies, and the traction at r²SCAN's peak, as single points on its structures, strained to their own lattices, but for r²SCAN+rVV10, which is on r²SCAN's. The other functionals had the starting moments of r²SCAN's magnetic states, and tried no others. Bader's charges are from critic2. Neighbours are listed out to 3.02 Å, or to 1.22 times the nearest one's distance if that is more, and gaps are those on the k-mesh. There is no spin–orbit coupling, zero-point motion or temperature.", "known_errors": "Values of this sort haven't been checked against measurements. In a few tests, a finer k-mesh, a thicker slab or single points in a second code, our DFT code, moved a guest's change in the relaxed work by about 0.01 eV, or under 1% of its cell's work. A harder search of 9 random cases moved none by over 0.01 eV. Those forms are included, but a face, or a guest on a site, may have a lower one too. The changes in the rigid work and the traction depend far more on the guest's form, and on how it lies to the cut: with N in AlN, two equally low forms give the first as 0.0 and −1.0 eV. ", "change_in_the_relaxed_work_eV_per_guest": {"r2SCAN": -1.19, "PBEsol": -1.09, "RPBE": -1.06, "r2SCAN+rVV10": -1.18}, "agreement_on_that_change": "The methods agree on the sign. They span 0.13 eV, or 12% of their mean size.", "change_in_the_relaxed_work_percent": {"r2SCAN": -11.6, "PBEsol": -10.4, "RPBE": -12.2, "r2SCAN+rVV10": -10.1}, "change_in_the_rigid_work_eV_per_guest": {"r2SCAN": -0.9, "PBEsol": -0.77, "RPBE": -0.78, "r2SCAN+rVV10": -0.88}, "change_in_the_peak_traction_percent": {"r2SCAN": -4.3, "PBEsol": -4.8, "RPBE": -4.6, "r2SCAN+rVV10": -3.9}, "agreement_on_the_traction's_change": "The methods agree on the sign. They span 0.9 percentage points, or 20% of their mean size.", "relaxed_work_of_separation_J_per_m2": {"with_guests": {"r2SCAN": 3.14, "PBEsol": 3.25, "RPBE": 2.53, "r2SCAN+rVV10": 3.62}, "clean": {"r2SCAN": 3.55, "PBEsol": 3.62, "RPBE": 2.88, "r2SCAN+rVV10": 4.03}}, "peak_traction_GPa": {"with_guests": {"r2SCAN": 26.8, "PBEsol": 25.7, "RPBE": 21.8, "r2SCAN+rVV10": 27.9}, "clean": {"r2SCAN": 28.0, "PBEsol": 27.0, "RPBE": 22.9, "r2SCAN+rVV10": 29.0}}, "cut": {"bonds_broken_in_the_cell": "16 Ni–Al of 2.48 Å, 8 Ni–Ni of 2.86 Å, 8 Al–Al of 2.86 Å", "outermost_atoms": "4 Ni + 4 Al on both faces", "gap_between_its_atomic_planes_ang": 2.02}, "perfect_crystal_r2SCAN": {"space_group": "Pm-3m (221)", "conventional_cell_to_which_the_indices_refer": {"a_ang": 2.86}, "atoms": [{"element": "Ni", "neighbours_ang": "8 Al at 2.477, 6 Ni at 2.860", "bader_charge_e": -1.86}, {"element": "Al", "neighbours_ang": "8 Ni at 2.477, 6 Al at 2.860", "bader_charge_e": 1.86}]}, "guest_in_the_crystal_r2SCAN": {"distance_from_the_cut's_middle_ang": 0.0, "neighbours_ang": "2 Ni at 1.571, 4 Al at 2.060", "bader_charge_e": -0.61, "expansion_along_the_normal_ang": 0.04, "starts_on_the_coarser_mesh": [{"start": "one of the search's", "ended": "as the one given"}, {"start": "a shake of the best", "energy_eV": 0.0}], "structure": {"cell_ang": [[5.721, -4.045, 0.0], [5.721, 4.045, 0.0], [0.0, -2.023, 14.193]], "atoms_ang": ["Ni -0.014 2.013 1.009", "Al -1.396 -0.023 1.028", "Ni 0.007 4.045 3.049", "Al -1.410 2.021 3.062", "Ni 0.008 6.063 5.067", "Al -1.418 4.039 5.071", "Ni 0.008 8.087 7.090", "Al -1.420 6.065 7.087", "Ni 0.008 10.111 9.114", "Al -1.423 8.089 9.115", "Ni 0.007 12.129 11.132", "Al -1.417 10.105 11.146", "Ni -0.014 14.161 13.172", "Al -1.408 12.107 13.173", "Ni 2.872 2.035 1.005", "Al 1.430 0.022 1.008", "Ni 2.872 4.043 3.028", "Al 1.440 2.023 3.035", "Ni 2.872 6.062 5.078", "Al 1.445 4.040 5.066", "Ni 2.872 8.087 7.090", "Al 1.442 6.064 7.094", "Ni 2.872 10.112 9.103", "Al 1.440 8.089 9.110", "Ni 2.872 12.131 11.152", "Al 1.433 10.107 11.119", "Ni 2.872 14.139 13.176", "Al 1.419 12.151 13.153", "Ni 5.758 2.013 1.009", "Al 4.313 0.022 1.008", "Ni 5.736 4.045 3.049", "Al 4.304 2.023 3.035", "Ni 5.735 6.063 5.067", "Al 4.298 4.040 5.066", "Ni 5.735 8.087 7.090", "Al 4.301 6.064 7.094", "Ni 5.735 10.111 9.114", "Al 4.303 8.089 9.110", "Ni 5.736 12.129 11.132", "Al 4.311 10.107 11.119", "Ni 5.758 14.161 13.172", "Al 4.325 12.151 13.153", "Ni 8.593 2.116 1.107", "Al 7.140 -0.023 1.028", "Ni 8.593 4.051 3.045", "Al 7.154 2.021 3.062", "Ni 8.593 6.052 5.049", "Al 7.161 4.039 5.071", "Ni 8.593 8.087 7.090", "Al 7.163 6.065 7.087", "Ni 8.593 10.122 9.132", "Al 7.166 8.089 9.115", "Ni 8.593 12.123 11.136", "Al 7.161 10.105 11.146", "Ni 8.593 14.058 13.074", "Al 7.151 12.107 13.173", "H 8.593 -1.015 14.187"]}}, "guest_on_a_face_r2SCAN": {"face": "upper", "height_over_the_host's_outermost_atom_ang": 0.81, "neighbours_ang": "2 Ni at 1.674, 1 Al at 2.027, 1 Al at 2.471, 1 Al at 2.956", "bader_charge_e": -0.43, "work_function_eV": {"upper_face": 4.76, "lower_face": 4.87}, "starts_on_the_coarser_mesh": [{"start": "one of the search's", "ended": "as the one given"}, {"start": "one of the search's", "energy_eV": 0.01}, {"start": "one of the search's", "energy_eV": 0.23, "face": "upper", "height_over_the_host's_outermost_atom_ang": 1.06, "neighbours_ang": "1 Ni at 1.541, 1 Al at 1.977, 1 Al at 2.206"}, {"start": "a shake of the best", "energy_eV": 0.0}], "structure": {"cell_ang": [[5.721, -4.045, 0.0], [5.721, 4.045, 0.0], [0.0, 0.0, 24.6]], "atoms_ang": ["Ni -0.003 1.983 6.352", "Al -1.430 -0.039 6.175", "Ni 0.000 4.011 8.298", "Al -1.430 1.989 8.260", "Ni -0.001 6.041 10.273", "Al -1.430 4.022 10.301", "Ni 0.000 8.091 12.318", "Al -1.430 6.068 12.318", "Ni -0.004 10.136 14.369", "Al -1.430 8.108 14.338", "Ni -0.006 12.162 16.361", "Al -1.430 10.137 16.381", "Ni -0.081 14.191 18.316", "Al -1.430 12.097 18.446", "Ni 2.859 1.982 6.353", "Al 1.430 -0.039 6.177", "Ni 2.860 4.009 8.299", "Al 1.429 1.989 8.259", "Ni 2.861 6.042 10.279", "Al 1.430 4.022 10.301", "Ni 2.860 8.091 12.318", "Al 1.430 6.068 12.318", "Ni 2.848 10.134 14.344", "Al 1.430 8.110 14.346", "Ni 2.865 12.159 16.364", "Al 1.443 10.137 16.387", "Ni 2.832 14.189 18.293", "Al 1.433 12.163 18.462", "Ni 5.722 1.982 6.353", "Al 4.290 -0.039 6.176", "Ni 5.721 4.009 8.299", "Al 4.290 1.989 8.257", "Ni 5.720 6.042 10.279", "Al 4.290 4.022 10.302", "Ni 5.721 8.091 12.318", "Al 4.290 6.068 12.318", "Ni 5.732 10.134 14.344", "Al 4.290 8.111 14.337", "Ni 5.716 12.159 16.364", "Al 4.290 10.138 16.329", "Ni 5.749 14.189 18.293", "Al 4.290 12.230 18.447", "Ni 8.584 1.983 6.352", "Al 7.151 -0.039 6.177", "Ni 8.581 4.011 8.298", "Al 7.152 1.989 8.259", "Ni 8.582 6.041 10.273", "Al 7.151 4.022 10.301", "Ni 8.581 8.091 12.318", "Al 7.151 6.068 12.318", "Ni 8.585 10.136 14.369", "Al 7.151 8.110 14.346", "Ni 8.587 12.162 16.361", "Al 7.138 10.137 16.387", "Ni 8.661 14.191 18.316", "Al 7.148 12.163 18.462", "H 4.290 1.811 19.276"]}}, "clean_slab_r2SCAN": {"work_function_eV": 4.87, "largest_move_from_the_crystal's_sites_ang": 0.11}, "rigid_opening_with_guests_r2SCAN": {"columns": ["opening_ang", "energy_J_per_m2", "traction_GPa"], "rows": ["0 | 0.0 | -0.08", "0.25 | 0.311 | 21.3", "0.45 | 0.799 | 26.3", "0.53 | 1.012 | 26.8", "0.65 | 1.328 | 26.0", "0.9 | 1.928 | 21.7", "1.4 | 2.743 | 11.1", "2.2 | 3.216 | 3.07", "apart | 3.434 | –"]}, "rigid_opening_clean_r2SCAN": {"columns": ["opening_ang", "energy_J_per_m2", "traction_GPa"], "rows": ["0 | 0.0 | 0.17", "0.25 | 0.322 | 21.9", "0.45 | 0.831 | 27.7", "0.52 | 1.025 | 28.0", "0.65 | 1.386 | 27.3", "0.9 | 2.027 | 23.4", "1.4 | 2.935 | 13.7", "2.2 | 3.5 | 3.41", "apart | 3.744 | –"]}, "run_times": ["r²SCAN relaxation of the crystal, in VASP (2 atoms): 230 s on 16 vCPUs (AMD EPYC).", "a search of cuts and their faces on the learned potential PET-MAD (14 atoms): 77 s on 16 vCPUs (AMD EPYC).", "r²SCAN relaxation of a slab, in VASP (14 atoms): 1,736 s on 16 vCPUs (AMD EPYC).", "r²SCAN trial of moments, in VASP (14 atoms): 523 s on 16 vCPUs (AMD EPYC).", "r²SCAN relaxation of a slab, from a shake, in VASP (14 atoms): 1,610 s on 16 vCPUs (AMD EPYC).", "a search of faces in a wider cell on the learned potential PET-MAD (56 atoms): 253 s on 16 vCPUs (Intel Xeon).", "r²SCAN relaxation of a slab, in VASP, 9 runs (56 to 57 atoms): 1,291 to 6,422 s each on 32 vCPUs (AMD EPYC, Intel Xeon).", "r²SCAN trial of moments, in VASP (56 atoms): 5,514 s on 32 vCPUs (Intel Xeon).", "r²SCAN relaxation of a slab, from a shake, in VASP, 2 runs (56 to 57 atoms): 6,139 to 6,313 s each on 32 vCPUs (AMD EPYC).", "a search of a guest's sites on the learned potential PET-MAD (56 atoms): 121 s on 16 vCPUs (AMD EPYC).", "r²SCAN single point of the closed cell, in VASP, 3 runs (56 to 57 atoms): 1,421 to 3,356 s each on 32 vCPUs (AMD EPYC).", "r²SCAN single point of a slab, in VASP, 4 runs (56 to 57 atoms): 3,327 to 10,660 s each on 32 vCPUs (AMD EPYC, Intel Xeon).", "r²SCAN single point of a partly opened cut, in VASP, 14 runs (56 to 57 atoms): 1,736 to 10,158 s each on 32 vCPUs (AMD EPYC, Intel Xeon).", "PBEsol relaxation of the crystal, in VASP (2 atoms): 21 s on 16 vCPUs (AMD EPYC).", "PBEsol single point of the closed cell, in VASP, 2 runs (56 to 57 atoms): 2,295 to 3,093 s each on 32 vCPUs (AMD EPYC, Intel Xeon).", "PBEsol single point of a slab, in VASP, 4 runs (56 to 57 atoms): 1,531 to 2,377 s each on 32 vCPUs (AMD EPYC).", "PBEsol single point of a partly opened cut, in VASP, 2 runs (56 to 57 atoms): 1,627 to 1,914 s each on 32 vCPUs (AMD EPYC).", "RPBE relaxation of the crystal, in VASP (2 atoms): 35 s on 16 vCPUs (AMD EPYC).", "RPBE single point of the closed cell, in VASP, 2 runs (56 to 57 atoms): 1,835 to 2,150 s each on 32 vCPUs (AMD EPYC, Intel Xeon).", "RPBE single point of a slab, in VASP, 4 runs (56 to 57 atoms): 2,106 to 5,039 s each on 32 vCPUs (AMD EPYC, Intel Xeon).", "RPBE single point of a partly opened cut, in VASP, 2 runs (56 to 57 atoms): 1,749 to 2,249 s each on 32 vCPUs (AMD EPYC).", "r²SCAN+rVV10 single point of the closed cell, in VASP, 2 runs (56 to 57 atoms): 1,613 to 2,591 s each on 32 vCPUs (AMD EPYC, Intel Xeon).", "r²SCAN+rVV10 single point of a slab, in VASP, 4 runs (56 to 57 atoms): 2,456 to 4,316 s each on 32 vCPUs (AMD EPYC).", "r²SCAN+rVV10 single point of a partly opened cut, in VASP, 2 runs (56 to 57 atoms): 2,141 to 2,231 s each on 32 vCPUs (AMD EPYC, Intel Xeon).", "a search of a guest's sites under the faces on the learned potential PET-MAD, 2 runs (56 atoms): 30 to 61 s each on 16 vCPUs (AMD EPYC, Intel Xeon).", "a search of a guest's sites in the crystal on the learned potential PET-MAD (56 atoms): 90 s on 16 vCPUs (Intel Xeon).", "r²SCAN relaxation of the crystal with its guest, in VASP (57 atoms): 2,174 s on 32 vCPUs (AMD EPYC).", "r²SCAN relaxation of the crystal with its guest, from a shake, in VASP (57 atoms): 6,304 s on 32 vCPUs (Intel Xeon)."]}